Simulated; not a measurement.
{"material": "P4/mmm CoPt(101) on I4/mmm Li₂CN₂(101)", "family": "metals on semiconductors and insulators", "design": {"substrate": "Li2CN2", "film": "CoPt", "fit": 1}, "method": "One abrupt interface between two stoichiometric slabs in vacuum, at 0 K, with the film strained to the substrate. Indices are on the axes of each space group's standard setting. Each crystal was relaxed beforehand in r²SCAN+rVV10 in VASP. The learned potential PET-MAD ranked its faces and endings, and with D3 chose the arrangement, and but for magnetic metals and some other magnets set the film's thinning and inner displacements and each slab's far face, which DFT holds as they are. r²SCAN+rVV10 in our DFT code (PAW, 480 eV, dipole correction) relaxed up to 6 Å on each side of the interface, and the same atoms of each slab alone, for up to three pairs of endings. The values are those of the pair with the highest work of separation less the cost of its two cuts, which is the potential's less what the bare slabs gain in DFT. Band edges are those of the unstrained bulk crystals in HSE06, plus any spin–orbit shift from r²SCAN in VASP, lined up by the atoms' potentials in each slab's middle, and followed to the interface along any field there.", "check_against_measurements": {"summary": "The barriers were compared with published measurements on 249 pairs, whatever face was measured and with a pair's two barriers related by its measured gap, and were 0.45 eV off for electrons and 0.53 for holes (root mean square), with the largest misses on wide gaps. Their differences between two substrates under one metal beat predicting none, though for electrons only narrowly without the gaps of over 5 eV, but those between two metals on one substrate didn't: they were 0.44 eV off against 0.38, though 70% of those measured at 0.2 eV or more had the right sign. The works were compared with those of 62 pairs, mostly from liquid drops on ceramics or glass and then raised by 28% (the median by which the solid metals' calculated surface energies exceed their liquids' measured surface tensions), and were 0.76 J/m² too high on average, most of all on nitrides, SiC and diamond, and their differences were worse than predicting none (1.04 against 0.54 J/m²). The dipole is unchecked. Where two metals' barriers were calculated to differ by 0.65 eV or more, the measured difference was typically a third of that, so a ranking of metals is the calculation's, and may not hold in real contacts. The 25 electron barriers that were calculated at 0.6 eV or less, with 1.5 eV or more for holes, were 0.5 eV too low on average. About a fifth of the library was added after this comparison: most of its magnets, ordered alloys and semimetals, every crystal of over 24 atoms, and those with Pr, Nd or a noble gas. Eleven electron barriers with those metals, seven of them Cr's, were then 0.77 eV off, or 0.43 without Cr on BN, which was 2.2 eV too low. Three more were stopped unfinished.", "properties": {"electron barrier": {"bar": "missed, with an error in a change of substrate of 0.63 eV, against a bar of 0.40 and 1.31 for predicting no change", "least_change_taken_as_resolved": "0.65 eV"}, "hole barrier": {"bar": "missed, with an error in a change of substrate of 0.80 eV, against a bar of 0.40 and 1.71 for predicting no change", "least_change_taken_as_resolved": "0.8 eV"}}, "failed": {"a barrier's change between two metals on one substrate": "an error of 0.44 eV, against a bar of 0.40 and 0.38 for predicting no change", "work of separation": "an error in a change of 1.04 J/m², against a bar of 0.45 and 0.54 for predicting no change"}}, "known_limit": "Against measurements of liquid metals on crystals with a gap, this method's works of separation did worse than predicting no change. They are those of ideal, clean faces, and can be many times the measured ones, above all on diamond, SiC and nitrides. Our DFT code often warns that a k-mesh, which is shifted off Γ, lacks the crystal's symmetry. For 107 bulk crystals with that warning, the HSE06 gaps were within 0.1 eV of VASP's. Its effect on the slabs is untested.", "warnings": ["Nothing tests how far the two crystals would react in time, or whether this interface could be grown. Other faces, endings or oxygen contents can give very different values."], "substrate": {"formula": "Li2CN2", "space_group": "I4/mmm", "lattice_lengths_A": [3.635, 3.635, 8.727], "face": "(101)", "cells_in_the_ending": 1, "outer_planes_before_relaxing": "Li, N at 0.4 Å, C at 0.8 Å, N at 1.3 Å", "on_the_relaxed_bare_face": "each element's outermost atom lies at a depth of 0.0 Å for Li, 0.3 Å for N and 0.7 Å for C", "hse06_gap_eV": 4.92, "r2scan_rvv10_gap_without_spin_orbit_coupling_eV": 3.94, "spin_orbit_coupling_included": false, "bare_ionisation_energy_eV": 5.17, "bare_electron_affinity_eV": 0.25}, "film": {"formula": "CoPt", "space_group": "P4/mmm", "lattice_lengths_A": [2.672, 2.672, 3.711], "face": "(101)", "cells_in_the_ending": 1, "outer_planes_before_relaxing": "CoPt, CoPt at 2.2 Å", "on_the_relaxed_bare_face": "each element's outermost atom lies at a depth of 0.0 Å for Pt and 0.1 Å for Co", "note": "The lattice lengths are the unstrained crystal's, and the bare levels the strained film's.", "bare_work_function_eV": 5.03}, "fit": "4 cells of CoPt(101) on 3 of Li₂CN₂(101), with [1-2-1] along [1-3-1], in 51.5 Å² and 138 atoms; the film is strained by +3.4% and +2.0% in the plane and −3.0% along its normal", "values": {"electron_barrier_eV": 2.71, "hole_barrier_eV": 2.21, "work_of_separation_J_per_m2": 0.73, "shortest_distance_across_A": 2.17, "interface_dipole_eV": 2.08}, "standard_errors": {}, "definitions": {"electron_barrier_eV": "The substrate's conduction edge less the Fermi level.", "hole_barrier_eV": "The Fermi level less the substrate's valence edge.", "work_of_separation_J_per_m2": "The energy to part the interface into two relaxed slabs, with the film still strained.", "shortest_distance_across_A": "The shortest distance between an atom of the substrate and one of the film.", "interface_dipole_eV": "How far joining raises the film's levels against the substrate's, from where a common vacuum level puts them."}, "search": ["the learned potential PET-MAD, with D3's dispersion, relaxed 32 placings, and has a work of separation of 0.98 J/m² for this one", "Li₂CN₂ ends, before relaxing and in one cell of its face, in Li, N at 0.4 Å, C at 0.8 Å, N at 1.3 Å", "CoPt ends, before relaxing and in one cell of its face, in CoPt, CoPt at 2.2 Å", "CoPt's (101) is (111) on the fcc-like axes that are often used for it", "the potential has no spin, and was given Ni in place of Co", "in the search, ferromagnetic CoPt kept its bulk's structure throughout"], "other_endings": [], "bonding": "shortest distance across 2.17 Å (Co–N, the film's atom first); contacts within 1.17 times their covalent radii and 0.7 Å of both atoms' shortest: Co–N 3.9 per nm² at 2.17–2.20 Å, Co–Li 7.8 per nm² at 2.59–2.69 Å, Pt–Li 5.8 per nm² at 2.60–2.75 Å", "structure": {"cell_A": [[5.453, 4.727, 0.0], [-5.453, 4.727, 0.0], [0.0, 0.0, 44.8]], "symbols": "Li N C N Li Li N C N Li Li N C N Li Li N C N Li Li N C N Li Li N C N Li Li N C N Li Li N C N Li Li N C N Li Li N C N Li Li N C N Li Li N C N Li Li N C N Li Li N C N Li Li N C N Li Li N C N Li Li N C N Li Li N C N Li Co Pt Co Pt Co Pt Co Pt Co Pt Co Pt Co Pt Co Pt Co Pt Co Pt Co Pt Co Pt Co Pt Co Pt Co Pt Co Pt Co Pt Co Pt Co Pt Co Pt Co Pt Co Pt Co Pt Co Pt", "substrate_atoms": 90, "positions_from_the_learned_potential_A": [[0.0, 9.0, 7.0], [-3.63, 3.52, 7.29], [1.82, 7.11, 7.71], [1.82, 5.96, 8.15], [0.0, 5.13, 8.55], [1.81, 5.87, 10.21], [-0.0, 5.0, 10.6], [-3.64, 3.86, 11.06], [1.82, 7.45, 11.52], [0.0, 6.58, 11.89], [1.82, 7.27, 13.57], [0.0, 6.4, 13.93], [-0.0, 5.26, 14.4], [-3.64, 4.12, 14.88], [0.0, 7.97, 15.24], [-3.64, 3.94, 16.92], [-0.0, 7.79, 17.29], [0.0, 6.66, 17.76], [-0.0, 5.52, 18.23], [0.0, 9.37, 18.6], [-0.0, 5.34, 20.28], [0.0, 9.19, 20.64], [0.01, 8.06, 21.13], [0.01, 6.94, 21.62], [1.81, 6.05, 21.93], [-0.02, 6.71, 23.67], [1.79, 5.79, 23.97], [-1.81, 4.73, 24.33], [-0.04, 8.37, 25.16], [1.87, 7.44, 25.16], [1.82, 4.28, 7.0], [3.64, 3.52, 7.29], [-1.82, 7.11, 7.71], [-1.82, 5.96, 8.15], [-3.63, 5.13, 8.55], [-1.82, 5.87, 10.21], [-3.64, 5.0, 10.6], [3.63, 3.86, 11.06], [-1.82, 7.45, 11.52], [1.82, 1.85, 11.89], [-1.82, 7.27, 13.57], [1.82, 1.67, 13.93], [-3.64, 5.26, 14.4], [3.64, 4.12, 14.88], [1.82, 3.25, 15.24], [3.64, 3.94, 16.92], [1.82, 3.07, 17.29], [1.82, 1.93, 17.76], [-3.64, 5.52, 18.23], [1.82, 4.64, 18.6], [-3.64, 5.34, 20.28], [1.81, 4.46, 20.64], [1.81, 3.34, 21.13], [1.81, 2.21, 21.61], [-1.81, 6.07, 21.93], [1.83, 1.98, 23.67], [-1.82, 5.91, 23.97], [5.44, 4.73, 24.58], [1.85, 3.64, 25.16], [-1.82, 7.47, 25.24], [-1.82, 4.28, 7.0], [0.0, 3.52, 7.29], [0.0, 2.38, 7.71], [0.0, 1.23, 8.15], [3.64, 5.13, 8.55], [-0.0, 1.14, 10.21], [3.63, 5.0, 10.6], [-0.0, 3.86, 11.06], [0.0, 2.73, 11.52], [-1.82, 1.85, 11.89], [-0.0, 2.55, 13.57], [-1.82, 1.67, 13.93], [3.64, 5.26, 14.4], [0.0, 4.12, 14.88], [-1.82, 3.25, 15.24], [0.0, 3.94, 16.92], [-1.82, 3.07, 17.29], [-1.82, 1.93, 17.76], [3.64, 5.52, 18.23], [-1.82, 4.64, 18.6], [3.64, 5.34, 20.28], [-1.82, 4.46, 20.66], [-1.82, 3.32, 21.12], [-1.81, 2.18, 21.57], [0.01, 1.32, 21.93], [-1.81, 1.93, 23.58], [0.03, 1.06, 23.97], [1.83, 4.73, 24.57], [-1.81, 3.56, 24.69], [-0.04, 2.71, 25.16], [2.25, 7.05, 37.8], [0.89, 4.68, 37.8], [2.25, 5.43, 35.7], [0.89, 7.8, 35.7], [2.25, 3.82, 33.6], [0.89, 6.18, 33.6], [2.25, 6.93, 31.49], [0.89, 4.57, 31.49], [2.25, 5.32, 29.39], [0.89, 7.68, 29.39], [-3.2, 3.71, 27.29], [0.89, 6.07, 27.29], [-0.47, 2.32, 37.8], [3.61, 4.68, 37.8], [-0.47, 0.71, 35.7], [-1.84, 3.07, 35.7], [-0.47, 8.55, 33.6], [3.61, 6.18, 33.6], [-0.47, 2.21, 31.49], [3.61, 4.57, 31.49], [-0.47, 0.59, 29.39], [-1.84, 2.96, 29.39], [-0.47, 3.71, 27.29], [3.61, 6.07, 27.29], [-0.47, 7.05, 37.8], [-1.84, 4.68, 37.8], [-0.47, 5.43, 35.7], [-1.84, 7.8, 35.7], [-0.47, 3.82, 33.6], [-1.84, 6.18, 33.6], [-0.47, 6.93, 31.49], [-1.84, 4.57, 31.49], [-0.47, 5.32, 29.39], [-1.84, 7.68, 29.39], [-0.47, 8.43, 27.29], [-1.84, 6.07, 27.29], [2.25, 2.32, 37.8], [-4.56, 4.68, 37.8], [-3.2, 5.43, 35.7], [0.89, 3.07, 35.7], [-3.2, 3.82, 33.6], [0.89, 1.46, 33.6], [2.25, 2.21, 31.49], [-4.56, 4.57, 31.49], [-3.2, 5.32, 29.39], [0.89, 2.96, 29.39], [2.25, 3.71, 27.29], [0.89, 1.34, 27.29]], "relaxed_positions_A": [[0.0, 9.0, 7.0], [-3.63, 3.52, 7.29], [1.82, 7.11, 7.71], [1.82, 5.96, 8.15], [0.0, 5.13, 8.55], [1.81, 5.87, 10.21], [-0.0, 5.0, 10.6], [-3.64, 3.86, 11.06], [1.82, 7.45, 11.52], [0.0, 6.58, 11.89], [1.82, 7.27, 13.57], [0.0, 6.4, 13.93], [0.0, 5.26, 14.4], [-3.64, 4.12, 14.88], [0.0, 7.97, 15.24], [-3.64, 3.94, 16.92], [0.0, 7.79, 17.29], [0.0, 6.66, 17.76], [0.0, 5.52, 18.23], [0.0, 9.37, 18.6], [0.0, 5.34, 20.28], [0.0, 9.2, 20.63], [0.0, 8.07, 21.1], [0.0, 6.93, 21.58], [1.81, 6.06, 21.9], [-0.01, 6.7, 23.62], [1.8, 5.79, 23.91], [-1.81, 4.68, 24.33], [-0.05, 8.31, 24.98], [1.85, 7.4, 25.19], [1.82, 4.28, 7.0], [3.64, 3.52, 7.29], [-1.82, 7.11, 7.71], [-1.82, 5.96, 8.15], [-3.63, 5.13, 8.55], [-1.82, 5.87, 10.21], [-3.64, 5.0, 10.6], [3.63, 3.86, 11.06], [-1.82, 7.45, 11.52], [1.82, 1.85, 11.89], [-1.82, 7.27, 13.57], [1.82, 1.67, 13.93], [-3.64, 5.26, 14.4], [3.64, 4.12, 14.88], [1.82, 3.25, 15.24], [3.64, 3.94, 16.92], [1.82, 3.07, 17.29], [1.82, 1.93, 17.76], [-3.64, 5.52, 18.23], [1.82, 4.64, 18.6], [-3.64, 5.34, 20.28], [1.82, 4.47, 20.63], [1.82, 3.34, 21.1], [1.82, 2.21, 21.58], [-1.82, 6.06, 21.92], [1.83, 1.97, 23.62], [-1.82, 5.84, 23.92], [5.44, 4.7, 24.45], [1.87, 3.58, 24.98], [-1.82, 7.38, 25.18], [-1.82, 4.28, 7.0], [0.0, 3.52, 7.29], [0.0, 2.38, 7.71], [0.0, 1.23, 8.15], [3.64, 5.13, 8.55], [-0.0, 1.14, 10.21], [3.63, 5.0, 10.6], [-0.0, 3.86, 11.06], [0.0, 2.73, 11.52], [-1.82, 1.85, 11.89], [0.0, 2.55, 13.57], [-1.82, 1.67, 13.93], [3.64, 5.26, 14.4], [0.0, 4.12, 14.88], [-1.82, 3.25, 15.24], [0.0, 3.94, 16.92], [-1.82, 3.07, 17.29], [-1.82, 1.93, 17.76], [3.64, 5.52, 18.23], [-1.82, 4.64, 18.6], [3.64, 5.34, 20.28], [-1.82, 4.47, 20.64], [-1.82, 3.33, 21.1], [-1.82, 2.19, 21.55], [0.01, 1.33, 21.9], [-1.81, 1.93, 23.56], [0.02, 1.07, 23.91], [1.83, 4.7, 24.45], [-1.81, 3.53, 24.74], [-0.02, 2.67, 25.2], [2.26, 7.05, 37.9], [0.89, 4.69, 37.9], [2.26, 5.44, 35.8], [0.89, 7.8, 35.8], [2.26, 3.83, 33.69], [0.89, 6.19, 33.69], [2.24, 6.95, 31.58], [0.88, 4.57, 31.57], [2.24, 5.39, 29.44], [0.86, 7.74, 29.43], [-3.17, 3.81, 27.48], [0.88, 6.01, 27.36], [-0.47, 2.33, 37.9], [3.62, 4.69, 37.9], [-0.47, 0.71, 35.8], [-1.83, 3.08, 35.8], [-0.47, 8.55, 33.69], [3.62, 6.19, 33.69], [-0.46, 2.23, 31.58], [3.61, 4.58, 31.55], [-0.47, 0.66, 29.45], [-1.84, 2.94, 29.47], [-0.51, 3.81, 27.47], [3.61, 5.97, 27.33], [-0.47, 7.05, 37.9], [-1.83, 4.69, 37.9], [-0.47, 5.44, 35.8], [-1.83, 7.8, 35.8], [-0.47, 3.83, 33.69], [-1.83, 6.19, 33.69], [-0.49, 6.96, 31.53], [-1.84, 4.57, 31.58], [-0.48, 5.4, 29.49], [-1.85, 7.83, 29.33], [-0.34, 8.45, 27.16], [-1.84, 6.01, 27.39], [2.26, 2.33, 37.9], [-4.56, 4.69, 37.9], [-3.2, 5.44, 35.8], [0.89, 3.08, 35.8], [-3.2, 3.83, 33.69], [0.89, 1.46, 33.69], [2.27, 2.23, 31.52], [-4.57, 4.57, 31.57], [-3.2, 5.4, 29.49], [0.91, 3.01, 29.43], [2.13, 3.71, 27.14], [0.89, 1.29, 27.37]], "largest_force_eV_per_A": 0.053}, "run_times": ["structure search with the learned potential PET-MAD and D3 (138 atoms): 349 s on 16 vCPUs (Intel Xeon).", "r²SCAN+rVV10 potentials and edges of a bulk crystal in our DFT code (5 atoms): 3 s on 16 vCPUs (AMD EPYC).", "HSE06 band edges of a bulk crystal in our DFT code (5 atoms): 5 s on 16 vCPUs (AMD EPYC).", "r²SCAN+rVV10 relaxation of a slab in our DFT code, 3 runs (48 to 138 atoms): 26 to 1,065 s each on 16 vCPUs (AMD EPYC).", "r²SCAN+rVV10 single point of a slab in our DFT code (138 atoms): 938 s on 60 vCPUs (AMD EPYC).", "r²SCAN+rVV10 single point of a slab in our DFT code, 2 runs (48 to 90 atoms): 73 to 508 s each on 16 vCPUs (AMD EPYC)."]}